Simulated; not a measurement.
{"formula": "Ba3YScS6", "space_group": "R-3c", "property": "surface energy and band edges", "of": {"face": "(1 0 -1 1)", "terminations": ["Ba, with S at 0.30 Å beneath it as cut", "S, with BaY at 0.38 Å beneath it as cut"]}, "method": {"name": "r²SCAN+rVV10 on a slab", "program": "dft"}, "notes": ["The cut breaks 14.4 Ba–S (3.15 to 3.32 Å), 2.9 Y–S (2.76 Å) and 1.4 Sc–S (2.59 Å) bonds per nm², for the two new faces together.", "The slab's two sides differ, so its energy and stress are their means, and any pair of numbers is in the order of the terminations.", "The slab is bare and stoichiometric. A learned potential (PET-OMat) chose its cut.", "The remaining notes are on the crystal's structure and ground state.", "The gap in r²SCAN+rVV10 is typically 20 to 30% too narrow, by our tests."], "caution": "Some of these results are doubtful; see the notes after them.", "values": {"mean_surface_energy_J_per_m2": null, "ionisation_energy_eV": null, "electron_affinity_eV": null}, "structure": {"cell": {"a": 12.074, "c": 13.773}, "sites": [["Ba", "18e", 0.377, 0, 0.25], ["Y", "6a", 0, 0, 0.25], ["Sc", "6b", 0, 0, 0], ["S", "36f", 0.0244, 0.1798, 0.3847]], "relaxed_in": "r²SCAN+rVV10", "starting_structure": "a guess, made by putting other elements into another crystal's structure, and relaxing or resizing it with learned potentials", "slab": {"atoms": 66, "thickness_A": 25.0, "surface_cell": {"a": 8.35, "b": 8.35, "gamma": 92.6}}}, "ground_state": {"method": "r²SCAN+rVV10", "program": "dft", "energy_above_hull_meV_per_atom": 0, "magnetic_order": "none"}, "notes_on_the_results": {"notes": ["As cut, the slab has an electric field inside, from a polar cut or from charge that passes between its sides, and it wasn't relaxed. Another termination of this face needn't have one. Such a field tilts a slab's levels, and makes its energy depend on its thickness. So its figures are unreliable, and none is given as a value."], "on_the_method": {"known_error": "None applies, since it gives no value."}}, "run_times": {"this_property": ["The learned potential PET-OMat, first guess at the structure, which DFT may not use (22 atoms): 9 s on 4 vCPUs (AMD EPYC).", "The learned potential PET-OMat, screening and relaxations of candidate slabs, 6 runs: from 53 s (at most 128 atoms, 1 face) to 3.6 min (at most 128 atoms, 12 faces) on 16 vCPUs, summing to 15 min.", "r²SCAN+rVV10 relaxation in a fixed cell, 6 runs (4 k-points, cell with vacuum): from 21 s (44 atoms, 4 steps) to 1.7 min (110 atoms, 6 steps) on 16 vCPUs (AMD EPYC), summing to 4.6 min.", "r²SCAN+rVV10 single point, 22 runs: from 11 s (44 atoms, 2 k-points, cell with vacuum) to 6.5 min (110 atoms, 25 k-points, cell with vacuum) on 16 vCPUs (AMD EPYC), summing to 31 min.", "r²SCAN+rVV10 single point, 5 runs (22 atoms): from 19 s (3×3×3 k-mesh) to 32 s (32 k-points) on 4 vCPUs, summing to 2.0 min.", "r²SCAN+rVV10 single point with band energies, 3 runs (cell with vacuum): from 65 s (66 atoms, 6 k-points, bands at 17 k-points) to 2.7 min (110 atoms, 4 k-points, bands at 14 k-points) on 16 vCPUs (AMD EPYC), summing to 5.2 min.", "r²SCAN+rVV10 single point with band energies (22 atoms, 3×3×3 k-mesh, bands at 1 k-point): 19 s on 4 vCPUs (AMD EPYC).", "HSE06 single point with band energies (22 atoms, 3×3×3 k-mesh, bands at 3 k-points): 40 s on 16 vCPUs (AMD EPYC).", "HSE06 single point, 3 runs (cell with vacuum): from 50 s (44 atoms, 2 k-points) to 2.2 min (66 atoms, 2 k-points) on 16 vCPUs (AMD EPYC), summing to 4.3 min.", "Together these used 16 vCPU-hours.", "These runs were for 8 cuts of its faces together."]}}